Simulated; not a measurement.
{"material": "P6₃/mmc Sc₂O₂S(0001) on P6₃/mmc MoTe₂(0001)", "family": "junctions of semiconductors and insulators", "design": {"substrate": "MoTe2", "film": "Sc2O2S", "fit": 1}, "method": "One abrupt interface between two stoichiometric slabs in vacuum, at 0 K, with the film strained to the substrate. Indices are on the axes of each space group's standard setting. Each crystal was relaxed beforehand in r²SCAN+rVV10 in VASP. The learned potential PET-MAD ranked its faces and endings, and with D3 chose the arrangement, and but for magnetic metals and some other magnets set the film's thinning and inner displacements and each slab's far face, which DFT holds as they are. r²SCAN+rVV10 in our DFT code (PAW, 480 eV, dipole correction) relaxed up to 6 Å on each side of the interface, and the same atoms of each slab alone, for up to three pairs of endings. The values are those of the pair with the highest work of separation less the cost of its two cuts, which is the potential's less what the bare slabs gain in DFT. Band edges are those of the unstrained bulk crystals in HSE06, plus any spin–orbit shift from r²SCAN in VASP, lined up by the atoms' potentials in each slab's middle, and followed to the interface along any field there.", "check_against_measurements": {"summary": "The valence offsets were compared with published measurements on 103 pairs, whatever face was measured, and the conduction offsets on 40, many of them derived from measured gaps. They were 0.91 and 0.93 eV off (root mean square). Half of the valence offsets were within 0.38 eV, but 19 missed by over 1 eV, and the worst by 3.9 eV. Sorted afterwards, those with a face that is said to be made neutral by a partly filled plane, or with a warning of a field, did no better than predicting no change, and those with a gap of over 6 eV were about 1.2 eV off. The work and the dipole are unchecked. About a fifth of the library was added after this comparison: most of its magnets, ordered alloys and semimetals, every crystal of over 24 atoms, and those with Pr, Nd or a noble gas.", "properties": {"valence offset": {"bar": "missed, with a mean error in a change of 0.92 eV, against a bar of 0.35 and 1.76 for predicting no change", "least_change_taken_as_resolved": "0.95 eV"}, "conduction offset": {"bar": "missed, with a mean error in a change of 0.70 eV, against a bar of 0.35 and 1.42 for predicting no change", "least_change_taken_as_resolved": "0.95 eV"}}}, "warnings": ["Nothing tests how far the two crystals would react in time, or whether this interface could be grown. Other faces, endings or oxygen contents can give very different values."], "substrate": {"formula": "MoTe2", "space_group": "P6_3/mmc", "lattice_lengths_A": [3.546, 3.546, 14.239], "face": "(0001)", "cells_in_the_ending": 1, "outer_planes_before_relaxing": "Te, Mo at 1.8 Å", "on_the_relaxed_bare_face": "each element's outermost atom lies at a depth of 0.0 Å for Te and 1.8 Å for Mo", "hse06_gap_eV": 1.21, "r2scan_rvv10_gap_without_spin_orbit_coupling_eV": 0.9, "spin_orbit_coupling_included": true, "bare_ionisation_energy_eV": 5.14, "bare_electron_affinity_eV": 3.93}, "film": {"formula": "Sc2O2S", "space_group": "P6_3/mmc", "lattice_lengths_A": [3.527, 3.527, 12.538], "face": "(0001)", "cells_in_the_ending": 1, "outer_planes_before_relaxing": "O, Sc at 0.5 Å, S at 2.3 Å", "on_the_relaxed_bare_face": "each element's outermost atom lies at a depth of 0.0 Å for O, 0.6 Å for Sc and 2.3 Å for S", "note": "The lattice lengths are the unstrained crystal's, and the bare levels the strained film's.", "hse06_gap_eV": 3.24, "r2scan_rvv10_gap_without_spin_orbit_coupling_eV": 2.39, "spin_orbit_coupling_included": false, "bare_ionisation_energy_eV": 5.97, "bare_electron_affinity_eV": 2.73}, "fit": "1 cell of Sc₂O₂S(0001) on 1 of MoTe₂(0001), with [2-1-10] along [11-20], in 10.9 Å² and 27 atoms; the film is strained by +0.5% and +0.5% in the plane and −0.3% along its normal", "values": {"valence_offset_eV": -0.52, "conduction_offset_eV": 1.51, "work_of_separation_J_per_m2": 0.46, "shortest_distance_across_A": 3.38, "interface_dipole_eV": 0.31, "alignment": "straddling (type I), with the lower conduction edge in MoTe₂ and the higher valence edge in MoTe₂"}, "standard_errors": {}, "definitions": {"valence_offset_eV": "The film's valence edge less the substrate's.", "conduction_offset_eV": "The film's conduction edge less the substrate's.", "work_of_separation_J_per_m2": "The energy to part the interface into two relaxed slabs, with the film still strained.", "shortest_distance_across_A": "The shortest distance between an atom of the substrate and one of the film.", "interface_dipole_eV": "How far joining raises the film's levels against the substrate's, from where a common vacuum level puts them."}, "search": ["the learned potential PET-MAD, with D3's dispersion, relaxed 32 placings, and has a work of separation of 0.59 J/m² for this one", "MoTe₂ ends, before relaxing and in one cell of its face, in Te, Mo at 1.8 Å", "Sc₂O₂S ends, before relaxing and in one cell of its face, in O, Sc at 0.5 Å, S at 2.3 Å"], "other_endings": [], "bonding": "shortest distance across 3.38 Å (Sc–Te, the film's atom first); contacts within 1.17 times their covalent radii and 0.7 Å of both atoms' shortest: Sc–Te 9.2 per nm² at 3.38 Å", "structure": {"cell_A": [[3.546, 0.0, 0.0], [-1.773, 3.071, 0.0], [0.0, 0.0, 60.48]], "symbols": "Te Mo Te Te Mo Te Te Mo Te Te Mo Te O Sc S Sc O O Sc S Sc O O Sc S Sc O", "substrate_atoms": 12, "positions_from_the_learned_potential_A": [[1.77, 1.02, 7.84], [-0.01, 2.05, 9.63], [1.77, 1.02, 11.43], [0.0, 2.05, 14.91], [1.77, 1.02, 16.7], [0.0, 2.05, 18.5], [1.77, 1.02, 22.02], [0.0, 2.05, 23.82], [1.77, 1.02, 25.62], [0.01, 2.1, 29.11], [1.78, 1.08, 30.9], [0.01, 2.1, 32.69], [0.0, 0.09, 52.64], [0.0, 2.13, 52.07], [1.78, 1.11, 50.29], [0.0, 2.13, 48.5], [0.0, 0.08, 47.99], [0.01, 2.13, 46.37], [0.01, 0.08, 45.85], [1.78, 1.11, 44.06], [0.01, 0.09, 42.27], [0.01, 2.13, 41.75], [0.01, 0.08, 40.12], [0.01, 2.13, 39.62], [1.78, 1.1, 37.82], [0.01, 2.13, 36.06], [0.01, 0.08, 35.49]], "relaxed_positions_A": [[1.77, 1.02, 7.84], [-0.01, 2.05, 9.63], [1.77, 1.02, 11.43], [0.0, 2.05, 14.91], [1.77, 1.02, 16.7], [0.0, 2.05, 18.5], [1.77, 1.02, 22.02], [0.0, 2.05, 23.82], [1.77, 1.02, 25.62], [0.01, 2.09, 29.1], [1.79, 1.07, 30.89], [0.01, 2.09, 32.67], [0.01, 0.08, 52.64], [0.01, 2.12, 52.07], [1.78, 1.1, 50.29], [0.01, 2.12, 48.51], [0.01, 0.08, 48.0], [0.01, 2.12, 46.37], [0.01, 0.08, 45.85], [1.78, 1.1, 44.06], [0.01, 0.08, 42.27], [0.01, 2.12, 41.75], [0.01, 0.08, 40.13], [0.01, 2.12, 39.62], [1.78, 1.1, 37.83], [0.01, 2.12, 36.06], [0.01, 0.07, 35.5]], "largest_force_eV_per_A": 0.078}, "run_times": ["structure search with the learned potential PET-MAD and D3 (27 atoms): 65 s on 16 vCPUs (AMD EPYC).", "r²SCAN+rVV10 potentials and edges of a bulk crystal in our DFT code, 2 runs (6 to 10 atoms): 4 to 7 s each on 16 vCPUs (AMD EPYC, Intel Xeon).", "HSE06 band edges of a bulk crystal in our DFT code, 2 runs (6 to 10 atoms): 10 to 31 s each on 16 vCPUs (AMD EPYC, Intel Xeon).", "r²SCAN+rVV10 relaxation of a slab in our DFT code, 3 runs (12 to 27 atoms): 19 to 97 s each on 16 vCPUs (AMD EPYC).", "r²SCAN+rVV10 single point of a slab in our DFT code, 3 runs (12 to 27 atoms): 11 to 36 s each on 16 vCPUs (AMD EPYC)."]}